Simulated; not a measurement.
{"series": "OH replaced by Cl, on a rearranged form of amorphous InGaZnO₄ with OH", "what_changes": "the coverage", "about": "These values are gathered from the members' own records, and the series may have further members that aren't given here. A pair of members is compared in the methods that have both. The methods disagree on it if two put it in opposite orders, each by more than any stated margin, and it's otherwise too close to tell if one is within that margin. Signs are counted likewise. A percentage is null where the mean size is within the margin. Agreement between methods doesn't show that they're right.", "quantities": [{"quantity": "the mean energy of OH(surface) + HCl(g) → Cl(surface) + H₂O(g), in eV", "methods_and_checks": ["r²SCAN+rVV10, on the lowest structures that a search on learned potentials and DFT's relaxations found. A mean or a change counts from the starting surface. RPBE, rev-vdW-DF2 and HSE06 are single points on the r²SCAN+rVV10 structures and lattice, and of those only rev-vdW-DF2 has dispersion. The cell keeps the untreated lattice, so a modified layer can be strained. Energies have no zero-point, thermal or spin–orbit terms, and none is a barrier. These values haven't been checked against measurements. The starting surface is a rearranged form, which a search with nothing added found below the surface as it was first made."], "members": [{"member": "0.9 per nm²", "note": "The added atoms lie on the surface, and break none of its back bonds.", "r²SCAN+rVV10": -0.89, "RPBE": -0.96, "rev-vdW-DF2": -0.93, "HSE06": -0.95}, {"member": "1.7 per nm²", "note": "The added atoms lie on the surface, and break none of its back bonds.", "r²SCAN+rVV10": -0.79, "RPBE": -0.77, "rev-vdW-DF2": -0.79, "HSE06": -0.81}, {"member": "3.4 per nm²", "note": "Back bonds broken in the cell, besides those of the atoms that were exchanged: 4. Added atoms that lie beneath a neighbour: 0. New bonds among the surface's own atoms: 2 Ga–O, 2 In–O and 1 Zn–O. These changes count from the rearranged start. Of the back bonds of the surface as it was first made it breaks fewer (none), so some may only undo that rearrangement. A structure with no broken back bond, and no added atom beneath a neighbour, is within 0.01 eV for each added atom, which is too near to rank.", "r²SCAN+rVV10": -0.66, "RPBE": -0.65, "rev-vdW-DF2": -0.62, "HSE06": -0.7}, {"member": "5.2 per nm²", "note": "Back bonds broken in the cell, besides those of the atoms that were exchanged: 4. Added atoms that lie beneath a neighbour: 0. New bonds among the surface's own atoms: 2 Ga–O, 2 In–O and 1 Zn–O. These changes count from the rearranged start. Of the back bonds of the surface as it was first made it breaks fewer (none), so some may only undo that rearrangement.", "r²SCAN+rVV10": -0.52, "RPBE": -0.45, "rev-vdW-DF2": -0.48, "HSE06": -0.52}, {"member": "6.9 per nm²", "note": "Back bonds broken in the cell, besides those of the atoms that were exchanged: 1. Added atoms that lie beneath a neighbour: 0. Atoms other than H, N, O, S and halogens that lie over 1.2 Å from the starting places that they best match: 1 Zn (up to 1.3 Å). New bonds among the surface's own atoms: 2 Ga–O and 2 Zn–O. New bonds to the starting surface's terminal groups aren't counted, though those can take part.", "r²SCAN+rVV10": -0.4, "RPBE": -0.29, "rev-vdW-DF2": -0.37, "HSE06": -0.36}], "agreement": {"margin": 0.03, "all methods": {"on_each_member's_sign": {"agree": 5, "disagree": 0}, "on_each_pair's_order": {"agree": 10, "disagree": 0}}, "RPBE against r²SCAN+rVV10": {"on_each_member's_sign": {"agree": 5, "disagree": 0}, "on_each_pair's_order": {"agree": 10, "disagree": 0}, "mean_difference": 0.028, "mean_absolute_difference_as_percent_of_the_mean_size": 8.6, "mean_absolute_difference_in_changes_between_members_as_percent_of_their_mean_size": 33.6}, "rev-vdW-DF2 against r²SCAN+rVV10": {"on_each_member's_sign": {"agree": 5, "disagree": 0}, "on_each_pair's_order": {"agree": 10, "disagree": 0}, "mean_difference": 0.014, "mean_absolute_difference_as_percent_of_the_mean_size": 4.6, "mean_absolute_difference_in_changes_between_members_as_percent_of_their_mean_size": 16.0}, "HSE06 against r²SCAN+rVV10": {"on_each_member's_sign": {"agree": 5, "disagree": 0}, "on_each_pair's_order": {"agree": 10, "disagree": 0}, "mean_difference": -0.016, "mean_absolute_difference_as_percent_of_the_mean_size": 4.9, "mean_absolute_difference_in_changes_between_members_as_percent_of_their_mean_size": 19.2}}}, {"quantity": "the rise of the vacuum level over the slab's inside, in eV", "methods_and_checks": [{"for": ["0.9 per nm²", "1.7 per nm²"], "about": "r²SCAN+rVV10, on the lowest structures that a search on learned potentials and DFT's relaxations found. A mean or a change counts from the starting surface. RPBE, rev-vdW-DF2 and HSE06 are single points on the r²SCAN+rVV10 structures and lattice, and of those only rev-vdW-DF2 has dispersion. The cell keeps the untreated lattice, so a modified layer can be strained. Energies have no zero-point, thermal or spin–orbit terms, and none is a barrier. These values haven't been checked against measurements. The starting surface is a rearranged form, which a search with nothing added found below the surface as it was first made."}, {"for": ["3.4 per nm²", "5.2 per nm²", "6.9 per nm²"], "about": "r²SCAN+rVV10, on the lowest structures that a search on learned potentials and DFT's relaxations found. A mean or a change counts from the starting surface. RPBE, rev-vdW-DF2 and HSE06 are single points on the r²SCAN+rVV10 structures and lattice, and of those only rev-vdW-DF2 has dispersion. The cell keeps the untreated lattice, so a modified layer can be strained. Energies have no zero-point, thermal or spin–orbit terms, and none is a barrier. These values haven't been checked against measurements. The starting surface is a rearranged form, which a search with nothing added found below the surface as it was first made. A rebuilt layer's shift of levels depends on the structure that its search ended in, which all the methods share. In 76 such layers a second search moved it by a mean 22% (0.24 eV) in r²SCAN+rVV10, and by up to 2 eV, with a change of sign. It moved 78 plain overlayers' shifts by a mean 4%, and seven of those by 0.05 to 0.5 eV."}], "members": [{"member": "0.9 per nm²", "r²SCAN+rVV10": 0.51, "RPBE": 0.5, "rev-vdW-DF2": 0.49, "HSE06": 0.52}, {"member": "1.7 per nm²", "r²SCAN+rVV10": 0.64, "RPBE": 0.63, "rev-vdW-DF2": 0.61, "HSE06": 0.65}, {"member": "3.4 per nm²", "r²SCAN+rVV10": 0.76, "RPBE": 0.77, "rev-vdW-DF2": 0.73, "HSE06": 0.76}, {"member": "5.2 per nm²", "r²SCAN+rVV10": 1.04, "RPBE": 1.04, "rev-vdW-DF2": 1.0, "HSE06": 1.04}, {"member": "6.9 per nm²", "r²SCAN+rVV10": 1.61, "RPBE": 1.57, "rev-vdW-DF2": 1.52, "HSE06": 1.64}], "agreement": {"margin": 0.03, "all methods": {"on_each_member's_sign": {"agree": 5, "disagree": 0}, "on_each_pair's_order": {"agree": 10, "disagree": 0}}, "RPBE against r²SCAN+rVV10": {"on_each_member's_sign": {"agree": 5, "disagree": 0}, "on_each_pair's_order": {"agree": 10, "disagree": 0}, "mean_difference": -0.01, "mean_absolute_difference_as_percent_of_the_mean_size": 1.5, "mean_absolute_difference_in_changes_between_members_as_percent_of_their_mean_size": 4.2}, "rev-vdW-DF2 against r²SCAN+rVV10": {"on_each_member's_sign": {"agree": 5, "disagree": 0}, "on_each_pair's_order": {"agree": 10, "disagree": 0}, "mean_difference": -0.042, "mean_absolute_difference_as_percent_of_the_mean_size": 4.6, "mean_absolute_difference_in_changes_between_members_as_percent_of_their_mean_size": 5.8}, "HSE06 against r²SCAN+rVV10": {"on_each_member's_sign": {"agree": 5, "disagree": 0}, "on_each_pair's_order": {"agree": 10, "disagree": 0}, "mean_difference": 0.01, "mean_absolute_difference_as_percent_of_the_mean_size": 1.1, "mean_absolute_difference_in_changes_between_members_as_percent_of_their_mean_size": 2.7}}}, {"quantity": "the energy to take off ZnCl₂(g), in eV", "methods_and_checks": ["r²SCAN+rVV10. Each value is one local removal from the lowest structure that a search found, with ligands from within 5 Å. What stays behind was only relaxed, so a value is an upper bound, and can jump by several eV between members with the atom that was within reach and how well its hole heals. All the methods share those structures, so their agreement doesn't make such a jump a trend in etching. None has been checked against a measurement. RPBE, rev-vdW-DF2 and HSE06 are single points on the r²SCAN+rVV10 structures and lattice, and of those only rev-vdW-DF2 has dispersion. The cell keeps the untreated lattice, so a modified layer can be strained. Energies have no zero-point, thermal or spin–orbit terms, and none is a barrier."], "members": [{"member": "1.7 per nm²", "note": "Bonds cut: 4 Zn–O, 1 Ga–Cl and 1 In–Cl. It had none of its 2 ligands, and took 2 from other atoms. With the rest in its lowest known form it would be 3.56 eV in r²SCAN+rVV10.", "r²SCAN+rVV10": 4.57, "RPBE": 2.83, "rev-vdW-DF2": 4.07, "HSE06": 3.66}, {"member": "3.4 per nm²", "note": "Bonds cut: 3 Zn–O, 1 In–Cl and 1 Zn–Cl. It had 1 of its 2 ligands, and took 1 from other atoms.", "r²SCAN+rVV10": 4.11, "RPBE": 2.44, "rev-vdW-DF2": 3.49, "HSE06": 3.31}, {"member": "5.2 per nm²", "note": "Bonds cut: 3 Zn–O, 1 In–Cl and 1 Zn–Cl. It had 1 of its 2 ligands, and took 1 from other atoms.", "r²SCAN+rVV10": 3.93, "RPBE": 1.44, "rev-vdW-DF2": 3.19, "HSE06": 2.76}, {"member": "6.9 per nm²", "note": "Bonds cut: 3 Zn–O, 2 Zn–Cl and 1 In–Cl. It had 2 of its 2 ligands already. With the rest in its lowest known form it would be 2.65 eV in r²SCAN+rVV10.", "r²SCAN+rVV10": 3.52, "RPBE": 1.13, "rev-vdW-DF2": 2.79, "HSE06": 2.35}], "agreement": {"margin": 0.03, "all methods": {"on_each_member's_sign": {"agree": 4, "disagree": 0}, "on_each_pair's_order": {"agree": 6, "disagree": 0}}, "RPBE against r²SCAN+rVV10": {"on_each_member's_sign": {"agree": 4, "disagree": 0}, "on_each_pair's_order": {"agree": 6, "disagree": 0}, "mean_difference": -2.07, "mean_absolute_difference_as_percent_of_the_mean_size": 51.4, "mean_absolute_difference_in_changes_between_members_as_percent_of_their_mean_size": 93.4}, "rev-vdW-DF2 against r²SCAN+rVV10": {"on_each_member's_sign": {"agree": 4, "disagree": 0}, "on_each_pair's_order": {"agree": 6, "disagree": 0}, "mean_difference": -0.648, "mean_absolute_difference_as_percent_of_the_mean_size": 16.1, "mean_absolute_difference_in_changes_between_members_as_percent_of_their_mean_size": 24.9}, "HSE06 against r²SCAN+rVV10": {"on_each_member's_sign": {"agree": 4, "disagree": 0}, "on_each_pair's_order": {"agree": 6, "disagree": 0}, "mean_difference": -1.01, "mean_absolute_difference_as_percent_of_the_mean_size": 25.1, "mean_absolute_difference_in_changes_between_members_as_percent_of_their_mean_size": 41.1}}}, {"quantity": "the energy to take off GaCl₃(g), in eV", "methods_and_checks": ["r²SCAN+rVV10. Each value is one local removal from the lowest structure that a search found, with ligands from within 5 Å. What stays behind was only relaxed, so a value is an upper bound, and can jump by several eV between members with the atom that was within reach and how well its hole heals. All the methods share those structures, so their agreement doesn't make such a jump a trend in etching. None has been checked against a measurement. RPBE, rev-vdW-DF2 and HSE06 are single points on the r²SCAN+rVV10 structures and lattice, and of those only rev-vdW-DF2 has dispersion. The cell keeps the untreated lattice, so a modified layer can be strained. Energies have no zero-point, thermal or spin–orbit terms, and none is a barrier."], "members": [{"member": "3.4 per nm²", "note": "Bonds cut: 3 Ga–O, 1 Ga–Cl and 2 Zn–Cl. It had 1 of its 3 ligands, and took 2 from other atoms.", "r²SCAN+rVV10": 5.47, "RPBE": 3.82, "rev-vdW-DF2": 4.88, "HSE06": 4.81}, {"member": "5.2 per nm²", "note": "Bonds cut: 3 Ga–O, 2 Zn–Cl and 1 Ga–Cl. It had 1 of its 3 ligands, and took 2 from other atoms.", "r²SCAN+rVV10": 4.81, "RPBE": 3.12, "rev-vdW-DF2": 4.25, "HSE06": 4.13}, {"member": "6.9 per nm²", "note": "Bonds cut: 3 Ga–O, 2 Ga–Cl, 1 Zn–Cl and 1 In–Cl. It had 2 of its 3 ligands, and took 1 from other atoms.", "r²SCAN+rVV10": 4.41, "RPBE": 1.75, "rev-vdW-DF2": 3.75, "HSE06": 2.98}], "agreement": {"margin": 0.03, "all methods": {"on_each_member's_sign": {"agree": 3, "disagree": 0}, "on_each_pair's_order": {"agree": 3, "disagree": 0}}, "RPBE against r²SCAN+rVV10": {"on_each_member's_sign": {"agree": 3, "disagree": 0}, "on_each_pair's_order": {"agree": 3, "disagree": 0}, "mean_difference": -2.0, "mean_absolute_difference_as_percent_of_the_mean_size": 40.8, "mean_absolute_difference_in_changes_between_members_as_percent_of_their_mean_size": 95.3}, "rev-vdW-DF2 against r²SCAN+rVV10": {"on_each_member's_sign": {"agree": 3, "disagree": 0}, "on_each_pair's_order": {"agree": 3, "disagree": 0}, "mean_difference": -0.603, "mean_absolute_difference_as_percent_of_the_mean_size": 12.3, "mean_absolute_difference_in_changes_between_members_as_percent_of_their_mean_size": 9.4}, "HSE06 against r²SCAN+rVV10": {"on_each_member's_sign": {"agree": 3, "disagree": 0}, "on_each_pair's_order": {"agree": 3, "disagree": 0}, "mean_difference": -0.923, "mean_absolute_difference_as_percent_of_the_mean_size": 18.9, "mean_absolute_difference_in_changes_between_members_as_percent_of_their_mean_size": 72.6}}}, {"quantity": "the energy to take off InCl₃(g), in eV", "methods_and_checks": ["r²SCAN+rVV10. Each value is one local removal from the lowest structure that a search found, with ligands from within 5 Å. What stays behind was only relaxed, so a value is an upper bound, and can jump by several eV between members with the atom that was within reach and how well its hole heals. All the methods share those structures, so their agreement doesn't make such a jump a trend in etching. None has been checked against a measurement. RPBE, rev-vdW-DF2 and HSE06 are single points on the r²SCAN+rVV10 structures and lattice, and of those only rev-vdW-DF2 has dispersion. The cell keeps the untreated lattice, so a modified layer can be strained. Energies have no zero-point, thermal or spin–orbit terms, and none is a barrier."], "members": [{"member": "5.2 per nm²", "note": "Bonds cut: 3 In–O, 1 Ga–Cl and 2 Zn–Cl. It had 2 of its 3 ligands, and took 1 from other atoms.", "r²SCAN+rVV10": 6.12, "RPBE": 3.47, "rev-vdW-DF2": 5.25, "HSE06": 4.87}, {"member": "6.9 per nm²", "note": "Bonds cut: 3 In–O, 1 Zn–Cl and 2 Ga–Cl. It had 3 of its 3 ligands already.", "r²SCAN+rVV10": 3.88, "RPBE": 1.38, "rev-vdW-DF2": 3.19, "HSE06": 2.6}], "agreement": {"margin": 0.03, "all methods": {"on_each_member's_sign": {"agree": 2, "disagree": 0}, "on_each_pair's_order": {"agree": 1, "disagree": 0}}, "RPBE against r²SCAN+rVV10": {"on_each_member's_sign": {"agree": 2, "disagree": 0}, "on_each_pair's_order": {"agree": 1, "disagree": 0}, "mean_difference": -2.58, "mean_absolute_difference_as_percent_of_the_mean_size": 51.5, "mean_absolute_difference_in_changes_between_members_as_percent_of_their_mean_size": 6.7}, "rev-vdW-DF2 against r²SCAN+rVV10": {"on_each_member's_sign": {"agree": 2, "disagree": 0}, "on_each_pair's_order": {"agree": 1, "disagree": 0}, "mean_difference": -0.78, "mean_absolute_difference_as_percent_of_the_mean_size": 15.6, "mean_absolute_difference_in_changes_between_members_as_percent_of_their_mean_size": 8.0}, "HSE06 against r²SCAN+rVV10": {"on_each_member's_sign": {"agree": 2, "disagree": 0}, "on_each_pair's_order": {"agree": 1, "disagree": 0}, "mean_difference": -1.26, "mean_absolute_difference_as_percent_of_the_mean_size": 25.3, "mean_absolute_difference_in_changes_between_members_as_percent_of_their_mean_size": 1.3}}}]}